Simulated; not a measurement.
{"series": "Adsorption of compounds of W on hydroxylated anatase TiO₂(001), with 4.7 terminal OH per nm²", "what_changes": "the ligands", "about": "These values are gathered from the members' own records, and the series may have further members that aren't given here. A pair of members is compared in the methods that have both. The methods disagree on it if two put it in opposite orders, each by more than any stated margin, and it's otherwise too close to tell if one is within that margin. Signs are counted likewise. A percentage is null where the mean size is within the margin. Agreement between methods doesn't show that they're right.", "quantities": [{"quantity": "adsorption energy, in eV", "methods_and_checks": ["Plane-wave PAW DFT, with one adsorbate in a periodic slab's cell. A learned potential proposed the poses, r²SCAN+rVV10 relaxed the best, and the other functionals took its lowest structure, which they relaxed again on metals and left as it was elsewhere, so another form may be lower in them. Each value is for the lowest structure found in which the adsorbate stays whole, counted from the clean slab and the free adsorbate, and is negative for binding. A member that reacted in every start, or in effect in its lowest structure, is missing. Reactions weren't searched for and no barrier was calculated, so a member with no remark on a lower product may be only metastable too. Members can also differ in their cell, as each one's coverage shows, and unlike surfaces in their slab's thickness and in how fully they're ended."], "members": [{"member": "WOCl4", "note": "0.8 per nm²; W bonded to the surface's O at 1.93 Å, hydrogen-bonded; its class is unchecked against measurements", "r²SCAN+rVV10": -1.21, "rev-vdW-DF2": -0.81, "RPBE-D3": -0.53, "HSE06-D3": -1.24, "ωB97M-V": -1.23}, {"member": "WCl5", "note": "0.8 per nm²; W bonded to the surface's O at 1.82 Å, hydrogen-bonded, with 1 Ti–O and 1 O–H bonds of the slab opened; its class is unchecked against measurements", "r²SCAN+rVV10": -2.02, "rev-vdW-DF2": -1.67, "RPBE-D3": -1.7, "HSE06-D3": -2.32, "ωB97M-V": -2.21}, {"member": "WCl6", "note": "0.8 per nm²; no bond to the surface; its class is unchecked against measurements", "r²SCAN+rVV10": -0.56, "rev-vdW-DF2": -0.45, "RPBE-D3": -0.59, "HSE06-D3": -0.82, "ωB97M-V": -0.61}, {"member": "W(CO)6", "note": "0.8 per nm²; hydrogen-bonded; its class is unchecked against measurements", "r²SCAN+rVV10": -0.59, "rev-vdW-DF2": -0.44, "RPBE-D3": -0.58, "HSE06-D3": -0.76, "ωB97M-V": -0.62}, {"member": "W(NtBu)2(NMe2)2", "note": "0.4 per nm²; N bonded to the surface's Ti at 2.18 Å; its class is unchecked against measurements", "r²SCAN+rVV10": -1.92, "rev-vdW-DF2": -1.28, "RPBE-D3": -1.41, "HSE06-D3": -1.86, "ωB97M-V": -2.11}], "agreement": {"margin": 0.05, "all methods": {"on_each_member's_sign": {"agree": 5, "disagree": 0}, "on_each_pair's_order": {"agree": 7, "disagree": 1, "too_close_to_tell": 2}}, "rev-vdW-DF2 against r²SCAN+rVV10": {"on_each_member's_sign": {"agree": 5, "disagree": 0}, "on_each_pair's_order": {"agree": 9, "disagree": 0, "too_close_to_tell": 1}, "mean_difference": 0.33, "mean_absolute_difference_as_percent_of_the_mean_size": 26.2, "mean_absolute_difference_in_changes_between_members_as_percent_of_their_mean_size": 30.8}, "RPBE-D3 against r²SCAN+rVV10": {"on_each_member's_sign": {"agree": 5, "disagree": 0}, "on_each_pair's_order": {"agree": 7, "disagree": 1, "too_close_to_tell": 2}, "mean_difference": 0.298, "mean_absolute_difference_as_percent_of_the_mean_size": 24.6, "mean_absolute_difference_in_changes_between_members_as_percent_of_their_mean_size": 45.2}, "HSE06-D3 against r²SCAN+rVV10": {"on_each_member's_sign": {"agree": 5, "disagree": 0}, "on_each_pair's_order": {"agree": 9, "disagree": 0, "too_close_to_tell": 1}, "mean_difference": -0.14, "mean_absolute_difference_as_percent_of_the_mean_size": 13.0, "mean_absolute_difference_in_changes_between_members_as_percent_of_their_mean_size": 22.4}, "ωB97M-V against r²SCAN+rVV10": {"on_each_member's_sign": {"agree": 5, "disagree": 0}, "on_each_pair's_order": {"agree": 9, "disagree": 0, "too_close_to_tell": 1}, "mean_difference": -0.096, "mean_absolute_difference_as_percent_of_the_mean_size": 7.6, "mean_absolute_difference_in_changes_between_members_as_percent_of_their_mean_size": 11.8}}}]}